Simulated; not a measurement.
{"subject": "Segregation of Sc to the Σ7 (21-30)[0001] symmetric tilt boundary of Ru (hcp)", "series": ["Guests at the Σ7 (21-30)[0001] symmetric tilt boundary of Ru (hcp), in which the guest changes", "Sc at the grain boundaries of Ru (hcp), in which the boundary changes", "Sc at the Σ7 (21-30)[0001] symmetric tilt boundary of hcp metals, in which the host changes"], "method": "Plane-wave PAW r²SCAN, at a cutoff of 450 eV, with no spin–orbit coupling, zero-point energy or entropy. The periodic cell has 108 sites and one guest for every 0.61 nm² of the boundary, 8.3 Å from its images. Its size is fixed, and its second boundary, whose atoms are held, is 12.2 Å away. The learned potential PET-MAD proposed forms at the boundary from 31 starts. r²SCAN relaxed 7 of those forms, mostly the likeliest to be lowest. The perfect crystal, in a cell of 96 sites, was searched likewise. The starts had the guest both on sites and in holes, and an atom that it replaces goes to the perfect crystal. A guest beside a vacancy wasn't tried, and a large one may lie lower there. Relaxations ran to 0.015 eV/Å, looser than the program's default, on 6 k-points with a Gaussian smearing of 0.25 eV. Each energy is a single point on 39 k-points, at a smearing of 0.15 eV, with a search for lower electronic states, extrapolated to no smearing. In those the program solves a few k-points and interpolates to the rest, which isn't its default, and the search's trials take a coarser mesh. The other cells' meshes are about as dense. The other methods are such single points on r²SCAN's lowest structures, scaled to their own volume of Ru: PBEsol (360 eV, lengths × 0.9954) and RPBE (360 eV, lengths × 1.0116). Neighbours are an element's atoms up to 1.25 times as far as its nearest. A segregation energy is a form's energy less that of the guest's lowest form in the perfect crystal, so a negative one means that the boundary binds it. Whether the guest would dissolve or precipitate isn't tested.", "known_errors": "In our tests on 14 cases in metals, twice the area moved the lowest segregation energy by 0.04 eV on average (6% of the mean size, and at most 0.20 eV), and the change in the work of separation by 0.05 eV on average (5% of the mean size, and at most 0.39 eV). Harder searches on other potentials found a form over 0.05 eV lower, in the bulk or at the boundary, in none of 40 random cases, and on the faces in 1 of 40.", "lab_check": "This sort missed its lab check, of segregation energies in metals. Differences between guests' enthalpies in one metal were off by 0.43 eV, or 139% of their measured size. The median of three of our higher-energy boundaries stood for a polycrystal. Ours is the lowest site's energy at 0 K, while a measurement is made hot, and averages over many sites.", "clean_boundary": {"method": "r²SCAN", "crystal": "hcp", "sigma": 7, "disorientation_deg": 21.79, "energy_J_m2": 1.841, "excess_volume_A": 0.29, "work_of_separation_J_m2": 5.22, "roomiest_hole_radius_A": 2.02, "roomiest_hole_radius_in_the_bulk_A": 1.89, "repeat_in_coincidence_cells": 1, "found_by": "A search of 1,330 trials on interatomic potentials, ranked by the learned PET-MAD, varied the grains' slide, the boundary's number of atoms and its repeat, at the crystal's composition. r²SCAN relaxed the lowest candidates, and this is the lowest of those that ended soundly, or the simplest that ties with it."}, "in_the_perfect_crystal": [{"form": "in place of Ru", "r²SCAN": {"site_without_the_guest": {"neighbours": "12 Ru at a mean 2.67 Å", "Voronoi_volume_A3": 13.5}, "guest_to_neighbours_A": {"Ru": [2.7, 2.7, 2.7, 2.7, 2.7, 2.7, 2.75, 2.75, 2.75, 2.75, 2.76, 2.76]}, "guest_Voronoi_volume_A3": 14.4, "largest_move_of_the_host_A": 0.06, "guest_Bader_charge_e": 1.5}}], "at_the_boundary": [{"form": "in place of Ru, 1.0 Å from the plane (the roomiest site)", "such_places_per_nm2": 3.28, "r²SCAN": {"site_without_the_guest": {"neighbours": "13 Ru at a mean 2.87 Å", "Voronoi_volume_A3": 16.5}, "guest_off_that_site_A": 0.35, "guest_to_neighbours_A": {"Ru": [2.73, 2.76, 2.77, 2.89, 2.89, 2.92, 2.92, 2.97, 2.97, 3.02, 3.02, 3.26, 3.33, 3.4]}, "guest_Voronoi_volume_A3": 17.6, "largest_move_of_the_host_A": 0.17, "guest_Bader_charge_e": 1.6, "segregation_energy_eV": -2.06}}, {"form": "in place of Ru, 2.7 Å from the plane", "such_places_per_nm2": 3.28, "r²SCAN": {"site_without_the_guest": {"neighbours": "11 Ru at a mean 2.69 Å", "Voronoi_volume_A3": 14.5}, "guest_off_that_site_A": 0.5, "guest_to_neighbours_A": {"Ru": [2.7, 2.72, 2.81, 2.88, 2.88, 2.89, 2.89, 2.9, 2.9, 3.12, 3.12, 3.17, 3.22]}, "guest_Voronoi_volume_A3": 17.3, "largest_move_of_the_host_A": 0.65, "guest_Bader_charge_e": 1.59, "segregation_energy_eV": -1.2}}, {"form": "on a site of Ru, whose atom it has pushed into a hole, 1.0 Å from the plane", "such_places_per_nm2": 3.28, "r²SCAN": {"site_without_the_guest": {"neighbours": "13 Ru at a mean 2.87 Å", "Voronoi_volume_A3": 16.5}, "guest_off_that_site_A": 0.43, "guest_to_neighbours_A": {"Ru": [2.77, 2.83, 2.85, 2.95, 2.95, 2.95, 2.95, 3.0, 3.0, 3.01, 3.02, 3.14, 3.14, 3.44, 3.45]}, "guest_Voronoi_volume_A3": 18.1, "largest_move_of_the_host_but_for_the_pushed_atom_A": 1.22, "guest_Bader_charge_e": 1.62, "segregation_energy_eV": -1.11}}, {"form": "in place of Ru, 1.1 Å from the plane", "such_places_per_nm2": 3.28, "r²SCAN": {"site_without_the_guest": {"neighbours": "9 Ru at a mean 2.69 Å", "Voronoi_volume_A3": 15.2}, "guest_to_neighbours_A": {"Ru": [2.5, 2.68, 2.68, 2.73, 2.87, 2.9, 2.9, 2.94, 2.94, 3.08, 3.1]}, "guest_Voronoi_volume_A3": 16.4, "largest_move_of_the_host_A": 0.17, "guest_Bader_charge_e": 1.51, "segregation_energy_eV": -0.98}}, {"form": "in place of Ru, 2.3 Å from the plane", "such_places_per_nm2": 3.28, "r²SCAN": {"site_without_the_guest": {"neighbours": "11 Ru at a mean 2.68 Å", "Voronoi_volume_A3": 14.2}, "guest_off_that_site_A": 0.37, "guest_to_neighbours_A": {"Ru": [2.5, 2.69, 2.69, 2.7, 2.89, 2.89, 2.9, 2.94, 2.95, 3.05, 3.1, 3.12]}, "guest_Voronoi_volume_A3": 16.4, "largest_move_of_the_host_A": 0.74, "guest_Bader_charge_e": 1.51, "segregation_energy_eV": -0.86}}, {"form": "in place of Ru, 0.8 Å from the plane", "such_places_per_nm2": 3.28, "r²SCAN": {"site_without_the_guest": {"neighbours": "12 Ru at a mean 2.73 Å", "Voronoi_volume_A3": 14.3}, "guest_to_neighbours_A": {"Ru": [2.66, 2.66, 2.71, 2.72, 2.72, 2.78, 2.82, 2.83, 2.91, 2.92, 2.93, 3.03]}, "guest_Voronoi_volume_A3": 15.6, "largest_move_of_the_host_A": 0.15, "guest_Bader_charge_e": 1.51, "segregation_energy_eV": -0.74}}, {"form": "in place of Ru, 1.8 Å from the plane (the tightest site)", "such_places_per_nm2": 3.28, "r²SCAN": {"site_without_the_guest": {"neighbours": "11 Ru at a mean 2.64 Å", "Voronoi_volume_A3": 13.3}, "guest_to_neighbours_A": {"Ru": [2.42, 2.53, 2.58, 2.69, 2.69, 2.78, 2.78, 2.8, 2.85, 2.85, 2.99]}, "guest_Voronoi_volume_A3": 14.5, "largest_move_of_the_host_A": 0.22, "guest_Bader_charge_e": 1.46, "segregation_energy_eV": -0.43}}], "lowest_form": {"segregation_energy_eV": {"r²SCAN": -2.06, "PBEsol": -2.11, "RPBE": -1.97}, "agreement": "The methods agree on the sign. In r²SCAN, PBEsol and RPBE the boundary binds the guest. They span 0.14 eV, or 7% of the largest."}, "cohesion": {"method": "The cell is parted at the weakest cut that was found for the clean boundary (others may be as weak) by 13 Å of vacuum, with a dipole correction, and relaxed. The change in the work of separation is the guest's energy on the faces less that in its lowest form at the boundary (Rice and Wang's measure), so a positive one strengthens it and a negative one embrittles it. This is ideal brittle parting, with no plasticity, and it matters only as far as the guest gathers there. r²SCAN relaxed 4 of the potential's forms on the faces. Some places that would also draw an added Ru atom out of the perfect crystal aren't counted for an added guest.", "lab_check": "This sort passed its lab check, of the sign of a guest's effect on cohesion in metals. Most of those measurements are loose, and the size of the change is unchecked.", "doubts": ["Some of these results are doubtful; see the notes after them."], "with_the_guest_in_its_lowest_form_on_or_just_under_either_face": {"form": "in place of Ru, 0.2 Å beneath the outermost plane of a face", "r²SCAN": {"site_without_the_guest": {"neighbours": "7 Ru at a mean 2.66 Å"}, "guest_to_neighbours_A": {"Ru": [2.75, 2.75, 2.78, 2.81, 2.81, 2.87, 2.89]}, "largest_move_of_the_host_A": 0.11, "guest_Bader_charge_e": 1.5, "change_in_work_function_eV": -0.34, "segregation_energy_eV": -2.23}, "change_in_work_of_separation_eV_per_guest": {"r²SCAN": -0.17, "PBEsol": -0.41, "RPBE": -0.17}, "at_this_coverage": {"r²SCAN": {"J_m2": -0.04, "percent_of_the_clean_work": -0.9}}, "agreement": "The methods agree on the sign. In r²SCAN, PBEsol and RPBE it lowers the work of separation of the boundary. They span 0.24 eV, or 59% of the largest."}, "with_the_guest_left_where_that_cut_finds_it": {"form": "in place of Ru, 0.3 Å beneath the outermost plane of a face, though open to the vacuum", "r²SCAN": {"site_without_the_guest": {"neighbours": "8 Ru at a mean 2.63 Å"}, "guest_off_that_site_A": 0.54, "guest_to_neighbours_A": {"Ru": [2.7, 2.78, 2.78, 2.8, 2.84, 2.84, 3.09, 3.12]}, "largest_move_of_the_host_A": 0.07, "guest_Bader_charge_e": 1.54, "change_in_work_function_eV": -0.3, "segregation_energy_eV": -1.89}, "change_in_work_of_separation_eV_per_guest": {"r²SCAN": 0.17, "PBEsol": -0.05, "RPBE": 0.14}, "at_this_coverage": {"r²SCAN": {"J_m2": 0.04, "percent_of_the_clean_work": 0.9}}, "agreement": "In r²SCAN and RPBE it raises the work of this parting, which isn't the easiest. In PBEsol the value is within 0.05 eV of zero. They span 0.22 eV, or 129% of the largest."}, "notes_on_the_results": {"doubts": ["In r²SCAN, PBEsol and RPBE, on the faces, the cell without the guest is magnetic, which may be an artefact."]}}, "structure": {"about": "The lowest form at the boundary, relaxed in r²SCAN, in Å, from the guest outwards. The boundary is normal to z.", "cell": [[4.262, 7.154, 0.0], [-4.262, 7.154, 0.0], [0.0, 0.0, 24.483]], "atoms": "Sc 0.00 0.00 0.00; Ru 0.00 -2.73 -0.09; Ru 0.00 2.34 1.47; Ru 0.00 2.26 -1.61; Ru 2.17 0.81 1.73; Ru -2.17 0.81 1.73; Ru -2.17 0.70 -1.82; Ru 2.17 0.70 -1.82; Ru -2.17 -1.70 1.12; Ru 2.17 -1.70 1.12; Ru 2.16 -1.67 -1.28; Ru -2.17 -1.67 -1.28; Ru 0.00 0.28 3.25; Ru 0.00 -2.24 2.47; Ru 0.00 0.20 -3.39; Ru 0.00 -2.31 -2.61; Ru -2.10 2.79 -0.08; Ru 2.10 2.79 -0.08; Ru 2.13 -1.22 3.63; Ru -2.13 -1.22 3.64; Ru 0.00 4.42 -0.11; Ru -2.12 -1.32 -3.81; Ru 2.13 -1.32 -3.81; Ru 2.14 3.36 2.66; Ru -2.14 3.36 2.66; Ru -2.15 3.28 -2.78; Ru 2.15 3.28 -2.78; Ru 0.00 2.84 4.12; Ru 0.00 -4.82 1.41; Ru -2.13 1.31 4.39; Ru 2.13 1.31 4.39; Ru 0.00 2.77 -4.25; Ru 2.13 1.24 -4.53; Ru -2.13 1.24 -4.53; Ru 0.00 -4.96 -1.49; Ru 0.00 -1.74 5.09; Ru 0.00 4.89 2.49; Ru 0.00 4.81 -2.66; Ru 0.00 -1.84 -5.24; Ru 0.00 0.80 5.86; Ru 0.00 -4.30 4.12; Ru 0.00 0.71 -6.01; Ru 0.00 -4.38 -4.25; Ru -2.13 -3.27 5.34; Ru 2.13 -3.27 5.34; Ru 2.13 -0.72 6.27; Ru -2.13 -0.72 6.27; Ru 2.13 -3.37 -5.48; Ru -2.13 -3.37 -5.48; Ru 2.13 -0.81 -6.40; Ru -2.13 -0.81 -6.40; Ru 0.00 7.00 0.35; Ru 0.00 5.42 5.09; Ru 0.00 5.32 -5.25; Ru -2.13 1.82 7.02; Ru 2.13 1.82 7.02; Ru 0.00 -6.87 3.21; Ru 0.00 3.36 6.80; Ru 0.00 3.26 -6.94; Ru -2.13 1.72 -7.19; Ru 2.13 1.73 -7.18; Ru 0.00 -6.96 -3.40; Ru 0.00 -3.80 6.79; Ru 0.00 -1.25 7.75; Ru 0.00 -3.90 -6.93; Ru 0.00 -1.32 -7.88; Ru 0.00 1.30 8.45; Ru 0.00 -6.35 5.87; Ru 0.00 1.20 -8.63; Ru -2.13 -2.78 8.02; Ru 2.13 -2.78 8.02; Ru 0.00 -6.44 -6.00; Ru 2.13 -2.86 -8.14; Ru -2.13 -2.86 -8.14; Ru 2.13 -0.21 8.90; Ru -2.13 -0.21 8.90; Ru -2.13 -0.31 -9.08; Ru 2.13 -0.31 -9.08; Ru 0.00 5.90 7.75; Ru 0.00 5.83 -7.89; Ru 0.00 -3.26 9.50; Ru 2.13 2.32 9.61; Ru -2.13 2.32 9.61; Ru 0.00 -3.38 -9.61; Ru 2.13 2.23 -9.78; Ru -2.13 2.23 -9.78; Ru 0.00 3.89 9.50; Ru 0.00 -5.85 8.45; Ru 0.00 3.78 -9.61; Ru 0.00 -5.95 -8.63; Ru 0.00 -0.72 10.52; Ru 0.00 -0.86 -10.57; Ru 0.00 1.65 10.97; Ru 2.13 -2.17 10.77; Ru -2.13 -2.18 10.77; Ru 0.00 1.68 -11.13; Ru -2.13 -2.35 -10.84; Ru 2.13 -2.35 -10.84; Ru 2.13 0.12 -11.92; Ru -2.13 0.12 -11.92; Ru 0.00 -5.51 10.97; Ru 0.00 6.29 -10.58; Ru 0.00 6.44 10.52; Ru 0.00 -5.48 -11.13; Ru 0.00 -2.85 12.17; Ru -2.13 2.70 12.14; Ru 2.13 2.70 12.14; Ru 0.00 4.30 12.17"}, "run_times": ["relaxations with the learned potential PET-MAD, which propose the guest's sites, 3 runs (96 to 108 atoms): 116 to 208 s each on 16 vCPUs (AMD EPYC).", "r²SCAN relaxation, 16 runs (96 to 109 atoms): 79 to 693 s each on 8 vCPUs (AMD EPYC, Intel Xeon).", "r²SCAN single point, with a search for lower electronic states, in the DFT code, 2 runs (96 atoms): 659 to 852 s each on 8 vCPUs (AMD EPYC).", "PBEsol stresses of the perfect crystal, for its lattice, in the DFT code (2 atoms): 13 s on 16 vCPUs (AMD EPYC).", "PBEsol single point, with a search for lower electronic states, in the DFT code, 4 runs (96 to 108 atoms): 295 to 614 s each on 8 vCPUs (AMD EPYC).", "RPBE stresses of the perfect crystal, for its lattice, in the DFT code (2 atoms): 13 s on 16 vCPUs (AMD EPYC).", "RPBE single point, with a search for lower electronic states, in the DFT code, 4 runs (96 to 108 atoms): 255 to 624 s each on 8 vCPUs (AMD EPYC).", "r²SCAN single point, with a search for lower electronic states, in the DFT code, 12 runs (108 to 109 atoms): 35 to 127 s each on one H200.", "r²SCAN relaxation, in which at least one calculation stopped for want of memory: 272 s on 8 vCPUs (AMD EPYC).", "r²SCAN relaxation (108 atoms): 410 s on 16 vCPUs (AMD EPYC).", "r²SCAN relaxation, 5 runs (108 atoms): 23 to 32 s each on one H200.", "PBEsol single point, with a search for lower electronic states, in the DFT code, 3 runs (108 atoms): 45 to 59 s each on one H200.", "RPBE single point, with a search for lower electronic states, in the DFT code, 3 runs (108 atoms): 50 to 62 s each on one H200."]}